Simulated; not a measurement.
{"property": "nucleation of a metal on a surface: a small cluster", "metal": "Ni", "atoms": 3, "substrate": "Si(111), with one H on each top Si atom", "series": ["Ni clusters on Si(111), with one H on each top Si atom, by the number of atoms", "Clusters of 3 atoms on Si(111), with one H on each top Si atom, by the metal", "Clusters of 3 Ni atoms, by the substrate"], "slab": "The slab was cut from the bulk crystal, with 3 bilayers and an H-capped back. The lowest bilayer and its H are held. Its cell has 72 atoms.", "method": "Plane-wave PAW DFT, with a dipole correction, a 2×2 k-mesh and 0.03 eV of Gaussian smearing, from which the energies are extrapolated to none. r²SCAN+rVV10 (cutoff 510 eV) chose the structures. PBEsol (510 eV) and rev-vdW-DF2 (510 eV) relaxed those again wherever they give a value, with no wider search. All are on r²SCAN+rVV10's lattice. In the DFT code each final energy had a search for lower electronic states with collinear spins, which doesn't try every magnetic order. There is no spin–orbit, zero-point or thermal term, and no vibrations were calculated. The free atom is in each method's lowest state, which needn't be the real atom's.", "search": "The learned potentials PET-MAD-S v1.6.0 and PET-OMat-S v1.0.0 (with D3) and a third one relaxed 594 random, grown and altered starts, some of them as deep as the lone adatom, and any that split or came within 4.3 Å of its periodic image was dropped. r²SCAN+rVV10 at 450 eV on a 1×1 k-mesh shifted off Γ began to relax 17 of their low structures, and went on with 7, of which 2 had the full settings. A potential also chose some of the relaxations' steps, but every structure here ends on DFT's own forces (at most 0.06 eV/Å, or 0.08 in the other relaxed methods). The lone adatom was relaxed from a structure that another search had found. The lowest cluster was relaxed from a structure that another search had found.", "definitions": "On the learned potentials most of this metal's clusters break bonds of this surface, so flat and heaped ones aren't compared. The energies are of the lowest structure that was met by relaxing clusters onto the surface, and include any reaction, so the binding against free atoms is only a lower bound. A positive binding is a gain.", "known_errors": "This method missed our own marks against measurements. In r²SCAN+rVV10, dimers' binding on metals had a median error of 47% (0.09 eV; always guessing the measured median gives 34%), too strong in 6 of 14, with the right sign in 10 of 11 changes over 0.1 eV. Lone atoms' binding, nearly all on metals, had a median error of 26% (0.53 eV; always guessing the measured median gives 15%), too strong in 21 of 26, with the right sign in 48 of 62 changes over 0.1 eV. Whether the flat cluster of six is the lower gave the observed wetting in 50 of 59 pairs, and wrongly said 'wets' in 9 and 'does not wet' in 0, while guessing that metals alone are wetted gets 50. No nitride, silica or passivated face was among these. A search of twice the effort from another seed, on 5 random pairs of this sort, ended over 0.1 eV lower for 3 of 10 structures and as much higher for 1 (by at most 0.6 eV, or 4% of that one's binding against free atoms).", "doubts": ["Some of these results are doubtful; see the notes after them."], "energies_eV": {"binding per atom, against lone adatoms": {"r²SCAN+rVV10": 0.17, "PBEsol": 0.2, "rev-vdW-DF2": 0.19}, "energy per atom over the bulk metal": {"r²SCAN+rVV10": 0.67, "PBEsol": 0.33, "rev-vdW-DF2": 0.63}, "binding per atom, against free atoms": {"r²SCAN+rVV10": 4.18, "PBEsol": 5.13, "rev-vdW-DF2": 4.24}}, "agreement_on_the_sign": {"binding per atom, against lone adatoms": "all 3 methods agree"}, "structures_in_r²SCAN+rVV10": {"surface_cell_ang": [[11.53, 0.0], [-5.77, 9.99]], "lowest": {"shape": "planar", "raised_atoms": 0, "distances_between_neighbours_ang": [2.6, 2.6], "each_atom's_nearest_in_the_slab_ang": ["Si 2.27, Si 2.30, Si 2.33, Si 2.33, Si 2.39, Si 2.41", "Si 2.27, Si 2.46, Si 2.46, Si 2.47, Si 2.48, Si 2.48", "Si 2.27, Si 2.30, Si 2.33, Si 2.33, Si 2.39, Si 2.41"], "heights_over_the_clean_slab's_highest_atom_but_H_ang": [-3.09, -1.38, -3.09], "largest_move_of_a_slab_atom_but_H_ang": 0.39, "atoms'_Hirshfeld_moments_muB": [0.0, 0.0, 0.0], "moment_of_the_cell_muB": 0.0, "highest_filled_and_lowest_empty_level_on_the_mesh_from_the_vacuum_eV": [-4.38, -3.77], "binding_within_the_cluster_lifted_off_and_frozen_eV": 3.05, "binding_of_that_frozen_cluster_to_the_slab_eV": 9.48, "distance_to_its_periodic_image_ang": 7.8, "atoms_from_its_middle_ang": ["Ni 1.11 1.49 -0.57", "Ni -0.38 0.22 1.14", "Ni -0.74 -1.71 -0.57"], "nearest_slab_atoms_ang": ["Si 1.44 -0.83 2.01", "Si 1.32 -0.76 -0.36", "Si -2.76 -0.62 -0.58", "Si -0.85 2.70 -0.58", "Si 3.12 2.67 -0.54", "Si -0.75 -4.04 -0.54", "Si -0.81 0.47 -1.39", "Si 1.17 -2.90 -1.38", "Si 3.10 0.44 -1.38", "Si -2.69 -2.88 -1.38", "Si 1.15 3.77 -1.38", "Si -0.66 -1.78 2.55", "Si 1.21 1.46 2.55", "Si -2.62 -0.63 1.76", "Si -0.77 2.59 1.76", "Si -2.70 1.56 2.57", "Si 3.11 2.63 1.82", "Si -0.72 -4.01 1.82"]}}, "lone_adatom": {"binding_against_the_free_atom_eV": {"r²SCAN+rVV10": 4.01, "PBEsol": 4.93, "rev-vdW-DF2": 4.06}, "in_r²SCAN+rVV10": {"each_atom's_nearest_in_the_slab_ang": ["Si 2.29, Si 2.29, Si 2.29, Si 2.33, Si 2.34, Si 2.34"], "heights_over_the_clean_slab's_highest_atom_but_H_ang": [-3.26], "largest_move_of_a_slab_atom_but_H_ang": 0.08, "bader_charge_e": -0.28, "atoms'_Hirshfeld_moments_muB": [0.0], "moment_of_the_cell_muB": 0.0, "highest_filled_and_lowest_empty_level_on_the_mesh_from_the_vacuum_eV": [-4.62, -3.76]}}, "free_atom's_unpaired_electrons": {"r²SCAN+rVV10": 2.0, "PBEsol": 2.0, "rev-vdW-DF2": 2.0, "HSE06+D3(BJ)": 2.0}, "bulk_metal_cohesive_energy_eV": {"r²SCAN+rVV10": 4.85, "PBEsol": 5.46, "rev-vdW-DF2": 4.88}, "clean_slab_in_r²SCAN+rVV10": {"band_edges_from_the_vacuum_on_a_3x3_mesh_through_Gamma_eV": [-4.92, -3.63]}, "other_runs": "Those of the lone adatom, the clean slab and the other references are in this pair's record of two atoms, and each smaller cluster's in its own.", "notes_on_the_results": {"doubts": ["The lone adatom lies 3.3 Å below the slab's highest atom but H, and so in the surface or a hollow of it.", "An atom of the lowest cluster of 2 lies 3.1 Å below the slab's highest atom but H, and so in the surface or a hollow of it.", "An atom of the lowest cluster lies 3.1 Å below the slab's highest atom but H, and so in the surface or a hollow of it.", "The cluster that the energies use lies wholly beneath the slab's top layer, so they say nothing of how the metal binds to this surface or wets it.", "On the learned potentials, bonds of the slab parted under 100% of the clusters of four that were let down on it. Such structures are many, so a lower one may well have been missed, for the lone adatom too.", "The program questioned the state or energy of the free atom in rev-vdW-DF2 (unconfirmed_state)."]}, "run_times": ["relaxations with a learned potential, and not DFT, 2 runs (75 atoms): 6 to 19 s each on one shared H100.", "search for a cluster's structures on the learned potential PET-MAD-S v1.6.0 (75 atoms): 781 s on 8 vCPUs (Intel Xeon).", "search for a cluster's structures on the learned potential PET-OMat-S v1.0.0 (75 atoms): 587 s on 8 vCPUs (Intel Xeon).", "r²SCAN+rVV10 points of a first look at a cluster, in the DFT code, 6 runs (75 atoms): 83 to 188 s each on 8 vCPUs (AMD EPYC, Intel Xeon).", "r²SCAN+rVV10 points of a first look at a cluster (first steps chosen on PET-MAD-S v1.6.0, corrected to them), in the DFT code, 3 runs (75 atoms): 63 to 72 s each on 8 vCPUs (AMD EPYC).", "r²SCAN+rVV10 points of a first look at a cluster (first steps chosen on PET-OMat-S v1.0.0, corrected to them), in the DFT code, 3 runs (75 atoms): 81 to 204 s each on 8 vCPUs (AMD EPYC, Intel Xeon).", "r²SCAN+rVV10 points that relax a cluster (first steps chosen on PET-OMat-S v1.0.0, corrected to them), in the DFT code, 2 runs (75 atoms): 37 to 120 s each on 8 vCPUs (Intel Xeon).", "r²SCAN+rVV10 points that relax a cluster, with the search for lower states (first steps chosen on PET-OMat-S v1.0.0, corrected to them), in the DFT code, 2 runs (75 atoms): 205 to 218 s each on 16 vCPUs (AMD EPYC).", "search for a cluster's structures at the lone adatom's depth, on the learned potential PET-MAD-S v1.6.0, 3 runs (75 atoms): 69 to 84 s each on 16 vCPUs (AMD EPYC, Intel Xeon).", "search for a cluster's structures at the lone adatom's depth, on the learned potential PET-OMat-S v1.0.0, 3 runs (75 atoms): 53 to 94 s each on 16 vCPUs (AMD EPYC, Intel Xeon).", "r²SCAN+rVV10 points that relax a cluster (first steps chosen on PET-MAD-S v1.6.0, corrected to them), in the DFT code (75 atoms): 182 s on 8 vCPUs (Intel Xeon).", "r²SCAN+rVV10 points of a first look at a cluster (first steps chosen on PET-MAD-S v1.6.0, corrected to them), in the DFT code, 2 runs (75 atoms): 17 to 21 s each on one H100.", "r²SCAN+rVV10 points of a first look at a cluster (first steps chosen on PET-OMat-S v1.0.0, corrected to them), in the DFT code, 2 runs (75 atoms): 18 to 31 s each on one H100.", "r²SCAN+rVV10 points that relax a cluster (first steps chosen on PET-MAD-S v1.6.0, corrected to them), in the DFT code (75 atoms): 37 s on one H100.", "PBEsol points that relax a cluster, with the search for lower states (first steps chosen on PET-OMat-S v1.0.0, corrected to them), in the DFT code (75 atoms): 127 s on 16 vCPUs (Intel Xeon).", "rev-vdW-DF2 points that relax a cluster, with the search for lower states (first steps chosen on PET-OMat-S v1.0.0, corrected to them), in the DFT code (75 atoms): 247 s on 16 vCPUs (Intel Xeon).", "r²SCAN+rVV10 single points of a cluster lifted off its slab, with the search for lower states, in the DFT code (3 atoms): 924 s on 8 vCPUs (AMD EPYC).", "r²SCAN+rVV10 points that relax a cluster, with the search for lower states, in the DFT code (75 atoms): 26 s on one H100.", "PBEsol points that relax a cluster, with the search for lower states, in the DFT code (75 atoms): 20 s on one H100.", "rev-vdW-DF2 points that relax a cluster, with the search for lower states, in the DFT code (75 atoms): 18 s on one H100.", "r²SCAN+rVV10 single points of a cluster lifted off its slab, with the search for lower states, in the DFT code (3 atoms): 26 s on one H100."]}